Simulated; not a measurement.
{"reaction": "IrCp(CO) + SiHCl3 → IrH(SiCl3)Cp(CO)", "what": "Oxidative addition in the gas: the metal inserts into the Si–H bond of SiHCl3.", "abbreviations": {"Cp": "cyclopentadienyl, C5H5"}, "about": "One reaction of two uncharged molecules in the gas. The first is a precursor for atomic layer or chemical vapour deposition, a fragment of one or the product of its earlier exchanges, and the other a co-reactant, etchant, by-product or radical that it may meet. Such reactions run where doses overlap, and are only analogues of those on a surface. The reaction was listed by rule, so the same pair may react faster in another way, and its molecules may never have been made. Each is taken as a monomer, though some, such as BH3 and many of Al's, dimerise. Formulas show which atoms are joined, and no multiple bonds.", "method": {"program": "PySCF 2.15.1, in Gaussian basis sets with density fitting. Elements beyond Kr have scalar-relativistic core potentials, and lighter ones no relativity.", "search": "The learned potential OrbMol-v2 searched each molecule's shapes, conformers and spins. It sought the path from random guesses with the bonds half made, and by drawing the free molecules together, and followed each saddle down on both sides. Isomers of one complex are taken to interconvert freely.", "structures": "The lowest few forms of each molecule and the lowest path's saddles were relaxed in ωB97X-D3(BJ), in def2-TZVP with def2-SVP on C and H. So were that path's intermediates, and the reactants' complex and the deepest one where the potential binds them by over 34 kJ/mol, in one whole spin. That functional also gave the harmonic vibrations (by finite differences), the dipoles, the Mayer bond orders and the Hirshfeld charges, whose free atoms are spherical, spin-restricted Hartree–Fock ones.", "energies": "Single points on those structures in def2-TZVPD, with no counterpoise correction. ωB97M-V is the main method, and each molecule has the spin that is lowest in it. Open shells are unrestricted, and so is a singlet saddle, pair's complex or molecule with a partly filled d shell, where ωB97X-D3(BJ) finds that lower. Those states were tested for stability only in that functional, from which the others start. The d⁰ molecules of Cr, Ru and Os were tested too, unless a doubt says otherwise, but are taken as open shells only where all four functionals prefer that by 8 kJ/mol or more, since exact exchange favours it. Other singlet molecules are restricted and untested. r²SCAN has no exact exchange, and usually puts barriers too low. Spin–orbit coupling is left out, but for the levels of free O, OH and halogen atoms, which are from separate first-order PBE0 runs in our DFT code.", "thermal_terms": "Ideal gases at 1 bar, of rigid rotors with unscaled harmonic vibrations, each in one conformer. The entropy of modes under about 100 cm⁻¹ is damped by Grimme's formula. All the methods share these terms.", "rates": "Transition-state theory from the free reactants over each saddle, with Eckart's tunnelling. That is in series with their meeting, as hard spheres 5 Å across, and with the products' parting, by detailed balance with such a meeting (or for a single product, with its falling apart at kT/h). They're forward rates, in the limit of high pressure, with any complex in a steady state. An error of 10 kJ/mol changes one eightfold at 300 °C. The shared entropies' error can be tenfold too, and isn't in the spread."}, "known_errors": ["Against measurements on small molecules, ωB97M-V missed three of our five marks. Its reaction enthalpies are off by 7 kJ/mol on average (8%) in 27 cases with no transition metal, which passed, and by 20 (24%) in 14 with one, which missed. Its 16 rates of abstraction are off threefold on average, which passed. Its 12 other rates are off twentyfold, and their changes between like cases by 106%, which missed. The worst are its only two of transition metals: Ti(NMe2)4 with NH3 is ten million times too slow, for no known reason, and Fe(CO)4 with H2, which changes spin, 20,000 times too fast. Its 20 activation energies are off by 7 kJ/mol (42%), which missed. In that order CCSD(T), which lacks that Ti case, is off by 6%, 16%, elevenfold, eightfold and 21%. Four more cases have no calculated rate. Nearly all the rates are of silanes and germanes, and none is of Mo, W, Ru, Rh or Ir, nor of an exchange between centres, a silylation, an addition to an oxo or a transfer of O.", "In 47 random cases with a rate, most of them small, a separate search from other random starts gave one over ten times higher in 1 (2%), by 300,000 times, and over ten times lower in 2.", "DFT refines only the potential's lowest saddle for a stage, unless that fails. "], "molecules": {"IrCp(CO)": {"spin": "triplet", "other_spins_over_it_kJ_mol": {"singlet, as one determinant that mixes spins (⟨S²⟩ is 0.56 in ωB97M-V), so the pure spin's gap can be twice this": {"ωB97M-V": 9.7, "PW6B95-D3(BJ)": 6.1, "PBE0-D3(BJ)": 8.6, "r²SCAN-D4": 11.7}}, "charges_e": ["Ir +0.03"], "dipole_D": 2.92, "symmetry_number": 1}, "SiHCl3": {"spin": "singlet", "reacting_bonds": ["Si–H 1.47 Å, order 0.94"], "charges_e": ["Si +0.35"], "dipole_D": 0.83, "symmetry_number": 3}, "IrH(SiCl3)Cp(CO)": {"spin": "singlet", "reacting_bonds": ["Ir–Si 2.29 Å, order 0.94", "Ir–H 1.58 Å, order 0.82"], "charges_e": ["Ir +0.06"], "dipole_D": 6.02, "symmetry_number": 1}}, "the_parted_bond_in_the_product": "Si–H 2.50 Å, order 0.10", "reaction_enthalpy_at_298_K_kJ_mol": {"ωB97M-V": -330.1, "PW6B95-D3(BJ)": -318.8, "PBE0-D3(BJ)": -329.9, "r²SCAN-D4": -318.6, "range": "11.5 kJ/mol, 4% of their mean size", "signs": "agree"}, "of_which_zero_point_kJ_mol": 6.9, "reaction_entropy_at_298_K_J_mol_K": -191.0, "ωB97M-V_reaction_free_energy_at_1_bar_kJ_mol": {"100 °C": -258.0, "200 °C": -237.9, "300 °C": -217.8, "400 °C": -197.8}, "paths": [{"whole_spin": "singlet", "tries": 80, "path": "The lowest found. A lower one may exist.", "stages": [{"no_barrier": "On the potential the free reactants can fall together into the product with no barrier. ωB97X-D3(BJ) single points at 19 places on that approach, from +12 to -370 kJ/mol over those molecules in their lowest spins, show none over 4 kJ/mol, though one between two of them wouldn't show, and that functional and basis tend to bind more than ωB97M-V does."}]}, {"whole_spin": "triplet", "tries": 176, "path": "The lowest found. A lower one may exist.", "stages": [{"saddle_between": "an intermediate with both the old and the new bonds and the product, by descents in DFT", "imaginary_mode_cm-1": "185i", "enthalpy_over_the_free_reactants_at_298_K_kJ_mol": {"ωB97M-V": -19.0, "PW6B95-D3(BJ)": -23.2, "PBE0-D3(BJ)": -32.3, "r²SCAN-D4": -35.6, "range": "16.6 kJ/mol, 60% of their mean size", "signs": "agree"}, "of_which_zero_point_kJ_mol": -7.4, "entropy_at_298_K_J_mol_K": -166.0, "parting": ["Si–H 1.73 Å, order 0.52"], "forming": ["Ir–Si 2.31 Å, order 0.73", "Ir–H 1.75 Å, order 0.42"], "charge_on_the_first_reactants_atoms_e": 0.18, "spin_on_them": 1.68, "structure_Å": "Ir 0.00 0.00 0.00; C 1.64 0.48 -1.53; H 1.40 1.06 -2.42; C 1.72 -0.97 -1.45; H 1.47 -1.66 -2.26; C 2.16 -1.32 -0.17; H 2.27 -2.33 0.22; C 2.28 -0.11 0.60; H 2.62 -0.04 1.64; C 2.08 1.00 -0.28; H 2.16 2.05 -0.02; C -1.13 -1.09 1.08; O -1.83 -1.68 1.76; Cl -0.73 3.53 -1.11; Si -1.45 1.76 -0.37; H -0.28 1.49 0.87; Cl -3.02 2.17 0.87; Cl -2.34 0.84 -2.02"}], "lowest_complexes_found": [{"what": "the reactants' complex", "enthalpy_over_the_free_reactants_at_298_K_kJ_mol": {"ωB97M-V": -13.3, "PW6B95-D3(BJ)": -14.2, "PBE0-D3(BJ)": -12.9, "r²SCAN-D4": -11.0, "range": "3.2 kJ/mol, 25% of their mean size", "signs": "agree"}, "entropy_at_298_K_J_mol_K": -152.6, "parting": ["Si–H 1.46 Å, order 0.93"], "forming": ["Ir–Si 3.46 Å, order 0.07", "Ir–H 3.17 Å, order 0.00"], "charge_on_the_first_reactants_atoms_e": 0.03, "spin_on_them": 1.84}]}], "rates": {"whole_spin": "singlet", "no_saddle": "The methods enter only by the reaction's free energy, so their agreement says nothing of the rate's error.", "°C": [100, 200, 300, 400], "log10_rate_constant_cm3_per_molecule_and_s": {"hard spheres": [-9.6, -9.6, -9.5, -9.5]}, "ωB97M-V_log10_chance_per_collision": [0.0, 0.0, 0.0, 0.0], "ωB97M-V_limited_at_300_°C_by": "the reactants' meeting, so this is only a ceiling, and the need to line up can make the real rate far lower"}, "doubts": ["A single product has to lose its energy in collisions, so at a reactor's low pressure the rate can be far lower, or the product may fall apart in another way.", "An open 5d shell has strong spin–orbit coupling, which is left out, and can move these energies by tens of kJ/mol.", "Some of these results are doubtful; see the notes after them."], "notes_on_the_results": {"doubts": ["On the potential the triplet saddle's descent towards the products stops in a strained form, about 25 kJ/mol over them. The way between the two wasn't sought, so the barrier may be higher.", "In DFT the triplet path stops at an intermediate, and the rest of the way wasn't followed, so a higher saddle may have been missed.", "The rate is the singlet path's, which the reactants in their lowest spins can reach only by a change of spin. That crossing wasn't calculated, and can make it far slower.", "The triplet path, which the reactants enter with no crossing, gives a log10 rate constant of -13.4 at 300 °C in ωB97M-V, which is what would remain if they never crossed on the way in."]}, "run_times": ["search over shapes, conformers and spins, with the learned potential OrbMol-v2, 3 runs (5 to 18 atoms): 15 to 178 s each on 4 vCPUs (AMD EPYC, Intel Xeon).", "ωB97X-D3(BJ) relaxations and vibrations, and single points in four functionals, in PySCF, 2 runs (5 to 13 atoms): 83 to 1,896 s each on 8 vCPUs (AMD EPYC, Intel Xeon).", "ωB97X-D3(BJ) relaxations and vibrations, and single points in four functionals, in PySCF (18 atoms): 2,458 s on 16 vCPUs (AMD EPYC).", "search for a reaction's path, with the learned potential OrbMol-v2, 3 runs (18 atoms): 272 to 743 s each on 16 vCPUs (AMD EPYC, Intel Xeon).", "ωB97X-D3(BJ) single points along a path, in PySCF (18 atoms): 1,950 s on 16 vCPUs (AMD EPYC).", "ωB97X-D3(BJ) saddle search and vibrations, and single points in four functionals, in PySCF (18 atoms): 24,816 s on 16 vCPUs (Intel Xeon).", "ωB97X-D3(BJ) relaxation of a complex, its vibrations, and single points in four functionals, in PySCF (18 atoms): 3,459 s on 16 vCPUs (AMD EPYC)."]}